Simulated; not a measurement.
{"material": "R-3m MgCN₂(11-20) on Pnnm RuP₂(010)", "family": "junctions of semiconductors and insulators", "design": {"substrate": "RuP2", "film": "MgCN2", "fit": 1}, "method": "One abrupt interface between two stoichiometric slabs in vacuum, at 0 K, with the film strained to the substrate. Indices are on the axes of each space group's standard setting. Each crystal was relaxed beforehand in r²SCAN+rVV10 in VASP. The learned potential PET-MAD ranked its faces and endings, and with D3 chose the arrangement, and but for magnetic metals and some other magnets set the film's thinning and inner displacements and each slab's far face, which DFT holds as they are. r²SCAN+rVV10 in our DFT code (PAW, 480 eV, dipole correction) relaxed up to 6 Å on each side of the interface, and the same atoms of each slab alone, for up to three pairs of endings. The values are those of the pair with the highest work of separation less the cost of its two cuts, which is the potential's less what the bare slabs gain in DFT. Band edges are those of the unstrained bulk crystals in HSE06, plus any spin–orbit shift from r²SCAN in VASP, lined up by the atoms' potentials in each slab's middle, and followed to the interface along any field there.", "check_against_measurements": {"summary": "The valence offsets were compared with published measurements on 103 pairs, whatever face was measured, and the conduction offsets on 40, many of them derived from measured gaps. They were 0.91 and 0.93 eV off (root mean square). Half of the valence offsets were within 0.38 eV, but 19 missed by over 1 eV, and the worst by 3.9 eV. Sorted afterwards, those with a face that is said to be made neutral by a partly filled plane, or with a warning of a field, did no better than predicting no change, and those with a gap of over 6 eV were about 1.2 eV off. The work and the dipole are unchecked. About a fifth of the library was added after this comparison: most of its magnets, ordered alloys and semimetals, every crystal of over 24 atoms, and those with Pr, Nd or a noble gas.", "properties": {"valence offset": {"bar": "missed, with a mean error in a change of 0.92 eV, against a bar of 0.35 and 1.76 for predicting no change", "least_change_taken_as_resolved": "0.95 eV"}, "conduction offset": {"bar": "missed, with a mean error in a change of 0.70 eV, against a bar of 0.35 and 1.42 for predicting no change", "least_change_taken_as_resolved": "0.95 eV"}}}, "known_limit": "Our DFT code often warns that a k-mesh, which is shifted off Γ, lacks the crystal's symmetry. For 107 bulk crystals with that warning, the HSE06 gaps were within 0.1 eV of VASP's. Its effect on the slabs is untested.", "warnings": ["Nothing tests how far the two crystals would react in time, or whether this interface could be grown. Other faces, endings or oxygen contents can give very different values."], "caution": "Some of these results are doubtful; see the notes after them.", "substrate": {"formula": "RuP2", "space_group": "Pnnm", "lattice_lengths_A": [5.105, 5.891, 2.889], "face": "(010)", "cells_in_the_ending": 1, "outer_planes_before_relaxing": "P, Ru at 0.7 Å, P at 1.5 Å, P at 2.9 Å", "on_the_relaxed_bare_face": "each element's outermost atom lies at a depth of 0.0 Å for P and 0.9 Å for Ru", "hse06_gap_eV": 1.05, "r2scan_rvv10_gap_without_spin_orbit_coupling_eV": 0.61, "spin_orbit_coupling_included": true, "bare_ionisation_energy_eV": 6.23, "bare_electron_affinity_eV": 5.18}, "film": {"formula": "MgCN2", "space_group": "R-3m", "lattice_lengths_A": [3.243, 3.243, 14.116], "face": "(11-20)", "cells_in_the_ending": 1, "outer_planes_before_relaxing": "MgCN₂, MgCN₂ at 1.6 Å", "on_the_relaxed_bare_face": "each element's outermost atom lies at a depth of 0.0 Å for C, 0.0 Å for N and 0.3 Å for Mg", "note": "The lattice lengths are the unstrained crystal's, and the bare levels the strained film's.", "hse06_gap_eV": 5.03, "r2scan_rvv10_gap_without_spin_orbit_coupling_eV": 4.21, "spin_orbit_coupling_included": false, "bare_ionisation_energy_eV": 6.01, "bare_electron_affinity_eV": 0.99}, "fit": "3 cells of MgCN₂(11-20) on 5 of RuP₂(010), with [2-201] along [101], in 73.7 Å² and 264 atoms; the film is strained by −2.1% and −5.0% in the plane and +3.3% along its normal", "values": {"valence_offset_eV": -1.28, "conduction_offset_eV": 2.7, "work_of_separation_J_per_m2": 0.87, "shortest_distance_across_A": 1.75, "interface_dipole_eV": -1.49, "alignment": "straddling (type I), with the lower conduction edge in RuP₂ and the higher valence edge in RuP₂"}, "standard_errors": {}, "definitions": {"valence_offset_eV": "The film's valence edge less the substrate's.", "conduction_offset_eV": "The film's conduction edge less the substrate's.", "work_of_separation_J_per_m2": "The energy to part the interface into two relaxed slabs, with the film still strained.", "shortest_distance_across_A": "The shortest distance between an atom of the substrate and one of the film.", "interface_dipole_eV": "How far joining raises the film's levels against the substrate's, from where a common vacuum level puts them."}, "search": ["the learned potential PET-MAD, with D3's dispersion, relaxed 32 placings, and has a work of separation of 1.05 J/m² for this one", "RuP₂ ends, before relaxing and in one cell of its face, in P, Ru at 0.7 Å, P at 1.5 Å, P at 2.9 Å", "MgCN₂ ends, before relaxing and in one cell of its face, in MgCN₂, MgCN₂ at 1.6 Å"], "other_endings": [], "bonding": "shortest distance across 1.75 Å (N–P, the film's atom first); contacts within 1.17 times their covalent radii and 0.7 Å of both atoms' shortest: N–P 1.4 per nm² at 1.75 Å, Mg–P 5.4 per nm² at 2.47–2.89 Å, Mg–Ru 1.4 per nm² at 3.21 Å", "structure": {"cell_A": [[2.889, 5.105, 0.0], [-11.556, 5.105, 0.0], [0.0, 0.0, 56.0]], "symbols": "P Ru P P Ru P P Ru P P Ru P P Ru P P Ru P P Ru P P Ru P P Ru P P Ru P P Ru P P Ru P P Ru P P Ru P P Ru P P Ru P P Ru P P Ru P P Ru P P Ru P P Ru P P Ru P P Ru P P Ru P P Ru P P Ru P P Ru P P Ru P P Ru P P Ru P P Ru P P Ru P P Ru P P Ru P P Ru P P Ru P P Ru P P Ru P P Ru P P Ru P Mg C N N Mg C N N Mg C N N Mg C N N Mg C N N Mg C N N Mg C N N Mg C N N Mg C N N Mg C N N Mg C N N Mg C N N Mg C N N Mg C N N Mg C N N Mg C N N Mg C N N Mg C N N Mg C N N Mg C N N Mg C N N Mg C N N Mg C N N Mg C N N Mg C N N Mg C N N Mg C N N Mg C N N Mg C N N Mg C N N Mg C N N Mg C N N Mg C N N Mg C N N Mg C N N Mg C N N", "substrate_atoms": 120, "positions_from_the_learned_potential_A": [[-8.67, 9.4, 6.71], [-7.22, 7.69, 7.5], [-8.67, 5.96, 8.16], [-7.22, 8.49, 9.6], [-8.67, 5.11, 10.37], [-7.22, 6.82, 11.09], [-8.67, 9.38, 12.55], [-7.22, 7.66, 13.3], [-8.67, 5.93, 14.04], [-7.22, 8.48, 15.5], [-8.67, 5.1, 16.24], [-7.22, 6.83, 16.99], [-8.67, 9.38, 18.44], [-7.22, 7.66, 19.19], [-8.67, 5.93, 19.93], [-7.22, 8.48, 21.39], [-8.67, 5.1, 22.13], [-7.22, 6.83, 22.88], [-8.67, 9.39, 24.34], [-7.24, 7.65, 25.06], [-8.68, 5.9, 25.8], [-7.29, 8.52, 27.21], [-8.7, 5.08, 27.87], [-7.43, 6.9, 28.62], [-8.67, 4.3, 6.71], [-4.34, 7.69, 7.5], [-5.78, 5.96, 8.16], [-7.22, 3.39, 9.6], [-5.78, 5.11, 10.37], [-4.33, 6.82, 11.09], [-8.67, 4.28, 12.55], [-4.33, 7.66, 13.3], [-5.78, 5.93, 14.04], [-7.22, 3.38, 15.5], [-5.78, 5.1, 16.24], [-4.33, 6.83, 16.99], [-8.67, 4.28, 18.44], [-4.33, 7.66, 19.19], [-5.78, 5.93, 19.93], [-7.22, 3.38, 21.39], [-5.78, 5.1, 22.13], [-4.33, 6.83, 22.88], [-8.67, 4.25, 24.32], [-4.33, 7.64, 25.09], [-5.81, 5.94, 25.85], [-7.25, 3.36, 27.32], [-5.84, 5.18, 27.98], [-4.37, 6.86, 28.82], [-5.78, 4.3, 6.71], [-4.34, 2.59, 7.5], [-2.89, 5.96, 8.16], [-4.33, 3.39, 9.6], [-2.89, 5.11, 10.37], [-1.44, 6.82, 11.09], [-5.78, 4.28, 12.55], [-4.33, 2.55, 13.3], [-2.89, 5.93, 14.04], [-4.33, 3.38, 15.5], [-2.89, 5.1, 16.24], [-1.44, 6.83, 16.99], [-5.78, 4.28, 18.44], [-4.33, 2.55, 19.19], [-2.89, 5.93, 19.93], [-4.33, 3.38, 21.39], [-2.89, 5.1, 22.13], [-1.44, 6.83, 22.88], [-5.8, 4.28, 24.35], [-4.33, 2.59, 25.06], [-2.88, 5.97, 25.83], [-4.34, 3.58, 27.14], [-2.85, 5.24, 27.97], [-1.34, 6.94, 28.38], [-0.0, 4.3, 6.71], [1.44, 2.59, 7.5], [0.0, 0.86, 8.16], [1.45, 3.39, 9.6], [-11.55, 5.11, 10.37], [-10.11, 6.82, 11.09], [-0.0, 4.28, 12.55], [1.44, 2.55, 13.3], [-0.0, 0.83, 14.04], [1.44, 3.38, 15.5], [0.0, 0.0, 16.24], [-10.11, 6.83, 16.99], [-0.0, 4.28, 18.44], [1.44, 2.55, 19.19], [-0.0, 0.83, 19.93], [1.44, 3.38, 21.39], [0.0, 0.0, 22.13], [-10.11, 6.83, 22.88], [0.01, 4.27, 24.33], [-10.11, 7.66, 25.07], [0.0, 0.84, 25.84], [1.49, 3.42, 27.27], [0.0, 0.1, 27.96], [-9.97, 6.88, 28.72], [-2.89, 4.3, 6.71], [-1.45, 2.59, 7.5], [0.0, 5.96, 8.16], [-1.44, 3.39, 9.6], [0.0, 5.11, 10.37], [-1.44, 1.72, 11.09], [-2.89, 4.28, 12.55], [-1.44, 2.55, 13.3], [-0.0, 5.93, 14.04], [-1.44, 3.38, 15.5], [0.0, 5.1, 16.24], [-1.44, 1.72, 16.99], [-2.89, 4.28, 18.44], [-1.44, 2.55, 19.19], [-0.0, 5.93, 19.93], [-1.44, 3.38, 21.39], [0.0, 5.1, 22.13], [-1.44, 1.72, 22.88], [-2.87, 4.29, 24.34], [-1.44, 2.57, 25.06], [0.03, 5.95, 25.8], [-1.41, 3.44, 27.25], [0.03, 5.19, 27.91], [-1.41, 1.82, 28.68], [-5.85, 4.23, 48.96], [-9.22, 6.78, 49.29], [-3.37, 7.43, 49.26], [-10.26, 6.14, 49.26], [-6.81, 6.78, 47.63], [-8.26, 4.23, 47.47], [-7.17, 4.76, 47.46], [-6.46, 8.81, 47.46], [-5.85, 4.23, 45.79], [-9.22, 6.78, 45.84], [-3.3, 7.27, 45.84], [-10.34, 6.3, 45.85], [-6.81, 6.78, 44.16], [-8.26, 4.23, 44.16], [-7.14, 4.71, 44.15], [-6.49, 8.86, 44.16], [-5.85, 4.23, 42.48], [-9.22, 6.78, 42.48], [-3.29, 7.26, 42.48], [-10.34, 6.31, 42.48], [-6.81, 6.78, 40.81], [-8.26, 4.23, 40.81], [-7.14, 4.71, 40.8], [-6.49, 8.86, 40.81], [-5.85, 4.23, 39.13], [-9.22, 6.78, 39.13], [-3.29, 7.26, 39.13], [-10.34, 6.31, 39.13], [-6.81, 6.78, 37.46], [-8.26, 4.23, 37.46], [-7.14, 4.71, 37.45], [-6.49, 8.86, 37.46], [-5.84, 4.26, 35.81], [-9.23, 6.79, 35.77], [-3.28, 7.28, 35.74], [-10.33, 6.29, 35.78], [-6.82, 6.85, 34.15], [-8.25, 4.28, 34.11], [-7.14, 4.78, 34.1], [-6.46, 8.89, 34.11], [-5.79, 4.36, 32.56], [-9.06, 6.87, 32.29], [-3.2, 7.44, 32.46], [-10.19, 6.41, 32.4], [-6.37, 6.96, 30.86], [-7.63, 4.36, 30.71], [-6.47, 4.79, 30.57], [-8.75, 3.93, 30.9], [-7.77, 9.34, 48.96], [-2.48, 1.68, 49.29], [-8.19, 7.43, 49.26], [-0.63, 6.14, 49.26], [-0.07, 1.68, 47.63], [1.37, 4.23, 47.47], [2.46, 4.76, 47.46], [0.28, 3.7, 47.46], [-7.77, 9.34, 45.79], [-2.48, 1.68, 45.84], [-8.11, 7.27, 45.84], [-0.71, 6.3, 45.85], [-0.07, 1.68, 44.16], [1.37, 4.23, 44.16], [2.49, 4.71, 44.15], [0.25, 3.75, 44.16], [-7.78, 9.34, 42.48], [-2.48, 1.68, 42.48], [-8.1, 7.26, 42.48], [-0.71, 6.31, 42.48], [-0.07, 1.68, 40.81], [1.37, 4.23, 40.81], [2.49, 4.71, 40.8], [0.25, 3.75, 40.81], [-7.78, 9.34, 39.13], [-2.48, 1.68, 39.13], [-8.1, 7.26, 39.13], [-0.71, 6.31, 39.13], [-0.07, 1.68, 37.46], [1.37, 4.23, 37.46], [2.49, 4.71, 37.45], [0.25, 3.75, 37.46], [-7.77, 9.35, 35.77], [-2.45, 1.68, 35.77], [-8.13, 7.3, 35.76], [-0.67, 6.3, 35.81], [-0.0, 1.67, 34.07], [1.45, 4.23, 34.02], [2.55, 4.72, 33.92], [0.34, 3.73, 34.13], [-7.58, 9.43, 32.21], [-2.48, 1.65, 32.38], [-7.94, 7.33, 32.23], [-0.7, 6.25, 32.41], [0.05, 1.82, 30.81], [1.52, 4.36, 30.63], [2.67, 4.78, 30.46], [0.39, 3.95, 30.81], [-1.03, 4.23, 48.96], [-4.4, 6.78, 49.29], [-1.44, 2.32, 49.26], [-5.44, 6.14, 49.26], [-2.0, 6.78, 47.63], [-3.44, 4.23, 47.47], [-2.36, 4.76, 47.46], [-4.53, 3.7, 47.46], [-1.03, 4.23, 45.79], [-4.41, 6.78, 45.84], [-1.37, 2.17, 45.84], [-5.52, 6.3, 45.85], [-2.0, 6.78, 44.16], [-3.44, 4.23, 44.16], [-2.33, 4.71, 44.15], [-4.56, 3.75, 44.16], [-1.04, 4.23, 42.48], [-4.41, 6.78, 42.48], [-1.36, 2.16, 42.48], [-5.53, 6.31, 42.48], [-2.0, 6.78, 40.81], [-3.44, 4.23, 40.81], [-2.33, 4.71, 40.8], [-4.56, 3.75, 40.81], [-1.04, 4.23, 39.13], [-4.41, 6.78, 39.13], [-1.36, 2.16, 39.13], [-5.53, 6.31, 39.13], [-2.0, 6.78, 37.46], [-3.44, 4.23, 37.46], [-2.33, 4.71, 37.45], [-4.56, 3.75, 37.46], [-0.99, 4.23, 35.79], [-4.4, 6.8, 35.78], [-1.34, 2.16, 35.73], [-5.52, 6.33, 35.81], [-1.91, 6.81, 34.17], [-3.38, 4.26, 34.11], [-2.27, 4.73, 34.06], [-4.49, 3.78, 34.14], [-0.9, 4.17, 32.48], [-4.29, 6.92, 32.57], [-1.37, 2.15, 32.37], [-5.36, 6.37, 32.66], [-2.27, 6.41, 31.0], [-3.44, 3.59, 30.27], [-2.83, 4.5, 30.76], [-4.13, 2.61, 29.92]], "relaxed_positions_A": [[-8.67, 9.4, 6.71], [-7.22, 7.69, 7.5], [-8.67, 5.96, 8.16], [-7.22, 8.49, 9.6], [-8.67, 5.11, 10.37], [-7.22, 6.82, 11.09], [-8.67, 9.38, 12.55], [-7.22, 7.66, 13.3], [-8.67, 5.93, 14.04], [-7.22, 8.48, 15.5], [-8.67, 5.1, 16.24], [-7.22, 6.83, 16.99], [-8.67, 9.38, 18.44], [-7.22, 7.66, 19.19], [-8.67, 5.93, 19.93], [-7.22, 8.48, 21.39], [-8.67, 5.1, 22.13], [-7.22, 6.83, 22.88], [-8.67, 9.37, 24.32], [-7.25, 7.65, 25.05], [-8.69, 5.89, 25.8], [-7.3, 8.5, 27.21], [-8.78, 5.09, 27.86], [-7.41, 6.9, 28.65], [-8.67, 4.3, 6.71], [-4.34, 7.69, 7.5], [-5.78, 5.96, 8.16], [-7.22, 3.39, 9.6], [-5.78, 5.11, 10.37], [-4.33, 6.82, 11.09], [-8.67, 4.28, 12.55], [-4.33, 7.66, 13.3], [-5.78, 5.93, 14.04], [-7.22, 3.38, 15.5], [-5.78, 5.1, 16.24], [-4.33, 6.83, 16.99], [-8.67, 4.28, 18.44], [-4.33, 7.66, 19.19], [-5.78, 5.93, 19.93], [-7.22, 3.38, 21.39], [-5.78, 5.1, 22.13], [-4.33, 6.83, 22.88], [-8.66, 4.22, 24.32], [-4.35, 7.59, 25.12], [-5.86, 5.9, 25.88], [-7.26, 3.28, 27.37], [-6.07, 5.15, 27.98], [-4.36, 6.68, 28.81], [-5.78, 4.3, 6.71], [-4.34, 2.59, 7.5], [-2.89, 5.96, 8.16], [-4.33, 3.39, 9.6], [-2.89, 5.11, 10.37], [-1.44, 6.82, 11.09], [-5.78, 4.28, 12.55], [-4.33, 2.55, 13.3], [-2.89, 5.93, 14.04], [-4.33, 3.38, 15.5], [-2.89, 5.1, 16.24], [-1.44, 6.83, 16.99], [-5.78, 4.28, 18.44], [-4.33, 2.55, 19.19], [-2.89, 5.93, 19.93], [-4.33, 3.38, 21.39], [-2.89, 5.1, 22.13], [-1.44, 6.83, 22.88], [-5.82, 4.26, 24.35], [-4.31, 2.62, 25.06], [-2.82, 5.97, 25.85], [-4.3, 3.72, 27.2], [-2.59, 5.25, 27.97], [-1.24, 7.04, 28.4], [-0.0, 4.3, 6.71], [1.44, 2.59, 7.5], [0.0, 0.86, 8.16], [1.45, 3.39, 9.6], [-11.55, 5.11, 10.37], [-10.11, 6.82, 11.09], [0.0, 4.28, 12.55], [1.44, 2.55, 13.3], [0.0, 0.83, 14.04], [1.44, 3.38, 15.5], [0.0, 0.0, 16.24], [-10.11, 6.83, 16.99], [0.0, 4.28, 18.44], [1.44, 2.55, 19.19], [0.0, 0.83, 19.93], [1.44, 3.38, 21.39], [0.0, 0.0, 22.13], [-10.11, 6.83, 22.88], [0.02, 4.27, 24.32], [-10.11, 7.65, 25.06], [0.01, 0.83, 25.82], [1.48, 3.41, 27.26], [-0.01, 0.08, 27.92], [-10.04, 6.84, 28.73], [-2.89, 4.3, 6.71], [-1.45, 2.59, 7.5], [0.0, 5.96, 8.16], [-1.44, 3.39, 9.6], [0.0, 5.11, 10.37], [-1.44, 1.72, 11.09], [-2.89, 4.28, 12.55], [-1.44, 2.55, 13.3], [0.0, 5.93, 14.04], [-1.44, 3.38, 15.5], [0.0, 5.1, 16.24], [-1.44, 1.72, 16.99], [-2.89, 4.28, 18.44], [-1.44, 2.55, 19.19], [0.0, 5.93, 19.93], [-1.44, 3.38, 21.39], [0.0, 5.1, 22.13], [-1.44, 1.72, 22.88], [-2.85, 4.29, 24.34], [-1.42, 2.57, 25.06], [0.04, 5.97, 25.79], [-1.35, 3.46, 27.25], [0.12, 5.23, 27.9], [-1.36, 1.82, 28.7], [-5.94, 4.21, 49.02], [-9.32, 6.76, 49.35], [-3.47, 7.41, 49.32], [-10.35, 6.12, 49.32], [-6.91, 6.76, 47.69], [-8.35, 4.21, 47.52], [-7.27, 4.74, 47.52], [-6.55, 8.79, 47.52], [-5.94, 4.21, 45.85], [-9.32, 6.76, 45.9], [-3.39, 7.25, 45.9], [-10.43, 6.28, 45.91], [-6.91, 6.77, 44.21], [-8.35, 4.21, 44.21], [-7.24, 4.69, 44.21], [-6.58, 8.84, 44.21], [-5.95, 4.21, 42.54], [-9.32, 6.76, 42.54], [-3.38, 7.24, 42.54], [-10.44, 6.29, 42.54], [-6.91, 6.77, 40.86], [-8.35, 4.21, 40.86], [-7.24, 4.69, 40.86], [-6.58, 8.84, 40.86], [-5.95, 4.21, 39.19], [-9.32, 6.76, 39.19], [-3.38, 7.24, 39.19], [-10.44, 6.29, 39.19], [-6.91, 6.77, 37.51], [-8.35, 4.21, 37.51], [-7.24, 4.69, 37.51], [-6.58, 8.84, 37.51], [-5.93, 4.23, 35.85], [-9.32, 6.77, 35.84], [-3.36, 7.26, 35.8], [-10.42, 6.28, 35.86], [-6.89, 6.83, 34.21], [-8.32, 4.26, 34.19], [-7.21, 4.76, 34.17], [-6.53, 8.87, 34.21], [-5.87, 4.34, 32.62], [-9.1, 6.85, 32.41], [-3.26, 7.42, 32.52], [-10.23, 6.39, 32.53], [-6.41, 6.92, 30.91], [-7.71, 4.33, 30.81], [-6.56, 4.77, 30.65], [-8.82, 3.87, 31.03], [-7.87, 9.32, 49.02], [-2.57, 1.66, 49.35], [-8.28, 7.41, 49.32], [-0.72, 6.12, 49.32], [-0.17, 1.66, 47.69], [1.28, 4.21, 47.52], [2.36, 4.74, 47.52], [0.19, 3.68, 47.52], [-7.87, 9.32, 45.85], [-2.58, 1.66, 45.9], [-8.21, 7.25, 45.9], [-0.8, 6.28, 45.91], [-0.17, 1.66, 44.21], [1.27, 4.21, 44.21], [2.39, 4.69, 44.21], [0.16, 3.73, 44.21], [-7.87, 9.32, 42.54], [-2.58, 1.66, 42.54], [-8.2, 7.24, 42.54], [-0.81, 6.29, 42.54], [-0.17, 1.66, 40.86], [1.27, 4.21, 40.86], [2.39, 4.69, 40.86], [0.16, 3.73, 40.86], [-7.87, 9.32, 39.19], [-2.58, 1.66, 39.19], [-8.2, 7.24, 39.19], [-0.81, 6.29, 39.19], [-0.17, 1.66, 37.51], [1.27, 4.21, 37.51], [2.39, 4.69, 37.51], [0.16, 3.73, 37.51], [-7.88, 9.33, 35.81], [-2.54, 1.66, 35.84], [-8.21, 7.27, 35.82], [-0.76, 6.29, 35.88], [-0.09, 1.67, 34.12], [1.36, 4.22, 34.09], [2.48, 4.7, 34.01], [0.24, 3.75, 34.18], [-7.64, 9.4, 32.27], [-2.54, 1.65, 32.44], [-7.98, 7.3, 32.33], [-0.78, 6.29, 32.44], [0.04, 1.81, 30.9], [1.51, 4.36, 30.75], [2.64, 4.8, 30.58], [0.38, 3.91, 30.91], [-1.13, 4.21, 49.02], [-4.5, 6.76, 49.35], [-1.54, 2.3, 49.32], [-5.54, 6.12, 49.32], [-2.09, 6.76, 47.69], [-3.54, 4.21, 47.52], [-2.45, 4.74, 47.52], [-4.63, 3.68, 47.52], [-1.13, 4.21, 45.85], [-4.51, 6.76, 45.9], [-1.47, 2.15, 45.9], [-5.62, 6.28, 45.91], [-2.1, 6.77, 44.21], [-3.54, 4.21, 44.21], [-2.42, 4.69, 44.21], [-4.66, 3.73, 44.21], [-1.13, 4.21, 42.54], [-4.5, 6.76, 42.54], [-1.46, 2.14, 42.54], [-5.62, 6.29, 42.54], [-2.1, 6.77, 40.86], [-3.54, 4.21, 40.86], [-2.42, 4.69, 40.86], [-4.66, 3.73, 40.86], [-1.13, 4.21, 39.19], [-4.5, 6.76, 39.19], [-1.46, 2.14, 39.19], [-5.62, 6.29, 39.19], [-2.1, 6.77, 37.51], [-3.54, 4.21, 37.51], [-2.42, 4.69, 37.51], [-4.66, 3.73, 37.51], [-1.08, 4.22, 35.82], [-4.48, 6.78, 35.85], [-1.43, 2.15, 35.79], [-5.6, 6.31, 35.9], [-1.98, 6.8, 34.19], [-3.45, 4.25, 34.17], [-2.34, 4.73, 34.11], [-4.56, 3.77, 34.22], [-1.01, 4.2, 32.45], [-4.35, 6.88, 32.65], [-1.42, 2.13, 32.46], [-5.41, 6.33, 32.74], [-2.4, 6.5, 30.92], [-3.37, 3.63, 30.36], [-2.72, 4.5, 30.87], [-4.09, 2.69, 29.97]], "largest_force_eV_per_A": 0.245}, "notes_on_the_results": {"warnings": ["The joined cell has rearranged, moving an atom of N in MgCN₂ by 1.5 Å, and another search could end elsewhere."]}, "run_times": ["structure search with the learned potential PET-MAD and D3 (264 atoms): 845 s on 16 vCPUs (AMD EPYC).", "r²SCAN+rVV10 potentials and edges of a bulk crystal in our DFT code, 2 runs (4 to 6 atoms): 4 to 6 s each on 16 vCPUs (AMD EPYC).", "HSE06 band edges of a bulk crystal in our DFT code, 2 runs (4 to 6 atoms): 5 to 6 s each on 16 vCPUs (AMD EPYC).", "r²SCAN+rVV10 relaxation of a slab in our DFT code, 4 runs (120 to 264 atoms): 82 to 3,887 s each on 16 vCPUs (AMD EPYC, Intel Xeon).", "r²SCAN+rVV10 single point of a slab in our DFT code, 3 runs (120 to 264 atoms): 53 to 213 s each on 16 vCPUs (AMD EPYC)."]}